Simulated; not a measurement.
{"formula": "SnCO3", "space_group": "Pnma", "property": "phonon spectrum", "method": {"name": "harmonic phonons by finite displacements in r²SCAN+rVV10", "program": "Our DFT code for the forces and phonopy 4.13 for the interpolation, with our own scripts for the force constants and sums", "known_error": "In our tests of r²SCAN, 11 of 136 crystals with a measured structure had an imaginary mode, and in 7 crystals whose lowest mode was at 20i to 73i cm⁻¹, VASP's lay within 9 cm⁻¹ of it."}, "notes": ["The force constants are from frozen waves at 8 distinct wavevectors, on a superlattice that is at least 10 Å across.", "The LO–TO splitting is from Born charges and ε∞ found by perturbation theory in our DFT code with r²SCAN.", "The optical frequencies at Γ are without the shift of the longitudinal modes.", "The zone's boundary is listed only where a wave doubles the cell.", "The dispersion's lines are in the reciprocal axes of the conventional cell, and run from Γ up to the wave that doubles the primitive cell. A point with * is interpolated, which is least sure for the lowest branches, and can make a real mode imaginary. At ζ = 0 the longitudinal modes have their shift for that direction.", "A negative frequency is an imaginary one.", "Wavevectors q are in the reciprocal axes of the conventional cell.", "The values leave out spin–orbit coupling.", "The remaining notes are on the crystal's structure and ground state.", "The gap in r²SCAN+rVV10 is typically 20 to 30% too narrow, by our tests."], "caution": "Some of these results are doubtful; see the notes after them.", "values": {"has_imaginary_modes": true, "most_imaginary_frequency_cm-1": -19, "most_imaginary_at": "Γ", "highest_frequency_cm-1": 1609, "optical_frequencies_at_gamma_cm-1": [-19, 42, 48, 51, 58, 58, 68, 87, 90, 99, 102, 106, 119, 142, 144, 180, 202, 204, 212, 212, 217, 221, 233, 233, 237, 259, 275, 280, 291, 309, 315, 318, 328, 677, 677, 683, 686, 700, 700, 711, 716, 836, 836, 852, 853, 1065, 1066, 1066, 1069, 1364, 1372, 1398, 1400, 1449, 1450, 1484, 1499], "highest_longitudinal_frequency_at_gamma_cm-1": 1609, "frequencies_at_zone_boundary_cm-1": {"q = (0, 0, 1/2)": [-14, -14, 27, 27, 49, 49, 54, 54, 63, 63, 77, 77, 106, 106, 123, 123, 130, 130, 205, 205, 207, 207, 215, 215, 219, 219, 253, 253, 275, 275, 299, 299, 305, 305, 327, 327, 677, 677, 684, 684, 706, 706, 710, 710, 836, 836, 852, 852, 1066, 1066, 1070, 1070, 1379, 1379, 1423, 1423, 1449, 1449, 1491, 1491], "q = (1/2, 0, 0)": [9, 9, 42, 42, 51, 51, 52, 52, 84, 84, 87, 87, 110, 110, 163, 163, 173, 173, 178, 178, 187, 187, 210, 210, 215, 215, 244, 244, 278, 278, 301, 301, 320, 320, 327, 327, 677, 677, 684, 684, 700, 700, 715, 715, 845, 845, 847, 847, 1065, 1065, 1068, 1068, 1371, 1371, 1385, 1385, 1464, 1464, 1475, 1475], "q = (1/2, 0, 1/2)": [14, 14, 44, 44, 50, 50, 60, 60, 78, 78, 83, 83, 116, 116, 154, 154, 173, 173, 185, 185, 188, 188, 210, 210, 217, 217, 234, 234, 286, 286, 302, 302, 320, 320, 323, 323, 677, 677, 684, 684, 705, 705, 712, 712, 845, 845, 847, 847, 1066, 1066, 1068, 1068, 1374, 1374, 1385, 1385, 1467, 1467, 1472, 1472], "q = (0, 1/2, 0)": [39, 39, 67, 67, 70, 70, 75, 75, 92, 92, 94, 94, 108, 108, 129, 129, 165, 165, 189, 189, 194, 194, 228, 228, 231, 231, 235, 235, 272, 272, 282, 282, 318, 318, 342, 342, 690, 690, 693, 693, 705, 705, 712, 712, 834, 834, 851, 851, 1062, 1062, 1065, 1065, 1368, 1368, 1372, 1372, 1472, 1472, 1569, 1569], "q = (0, 1/2, 1/2)": [43, 43, 52, 52, 74, 74, 78, 78, 89, 89, 102, 102, 113, 113, 123, 123, 166, 166, 188, 188, 193, 193, 218, 218, 234, 234, 242, 242, 269, 269, 281, 281, 317, 317, 343, 343, 691, 691, 692, 692, 705, 705, 713, 713, 834, 834, 851, 851, 1062, 1062, 1065, 1065, 1361, 1361, 1376, 1376, 1472, 1472, 1572, 1572], "q = (1/2, 1/2, 0)": [61, 61, 61, 61, 82, 82, 82, 82, 95, 95, 95, 95, 150, 150, 150, 150, 168, 168, 168, 168, 207, 207, 207, 207, 233, 233, 233, 233, 280, 280, 280, 280, 328, 328, 328, 328, 692, 692, 692, 692, 707, 707, 707, 707, 844, 844, 844, 844, 1063, 1063, 1063, 1063, 1364, 1364, 1364, 1364, 1513, 1513, 1513, 1513], "q = (1/2, 1/2, 1/2)": [62, 62, 62, 62, 72, 72, 72, 72, 101, 101, 101, 101, 148, 148, 148, 148, 167, 167, 167, 167, 207, 207, 207, 207, 234, 234, 234, 234, 278, 278, 278, 278, 328, 328, 328, 328, 691, 691, 691, 691, 707, 707, 707, 707, 843, 843, 843, 843, 1063, 1063, 1063, 1063, 1364, 1364, 1364, 1364, 1514, 1514, 1514, 1514]}, "dispersion_cm-1": {"(ζ, 0, 0)": {"ζ = 0": [-19, 0, 0, 0, 42, 48, 51, 58, 58, 71, 87, 90, 99, 106, 119, 119, 142, 144, 180, 202, 204, 212, 212, 217, 221, 233, 237, 255, 259, 280, 291, 309, 315, 318, 328, 330, 677, 677, 683, 686, 700, 700, 711, 718, 836, 843, 852, 853, 1065, 1066, 1066, 1070, 1364, 1372, 1398, 1407, 1449, 1450, 1484, 1499], "ζ = 1/4*": [-12, 6, 23, 34, 48, 53, 56, 57, 69, 74, 88, 89, 103, 116, 131, 136, 153, 156, 176, 197, 203, 206, 211, 212, 214, 227, 241, 249, 267, 283, 293, 311, 313, 318, 325, 331, 677, 678, 683, 685, 700, 700, 712, 717, 839, 844, 850, 851, 1065, 1066, 1067, 1069, 1366, 1371, 1391, 1398, 1452, 1458, 1478, 1492], "ζ = 1/2": [9, 9, 42, 42, 51, 51, 52, 52, 84, 84, 87, 87, 110, 110, 163, 163, 173, 173, 178, 178, 187, 187, 210, 210, 215, 215, 244, 244, 278, 278, 301, 301, 320, 320, 327, 327, 677, 677, 684, 684, 700, 700, 715, 715, 845, 845, 847, 847, 1065, 1065, 1068, 1068, 1371, 1371, 1385, 1385, 1464, 1464, 1475, 1475]}, "(0, ζ, 0)": {"ζ = 0": [-19, 0, 0, 0, 42, 48, 58, 58, 68, 87, 90, 92, 99, 102, 106, 119, 144, 180, 188, 202, 204, 212, 212, 217, 221, 233, 233, 237, 259, 275, 280, 309, 315, 318, 328, 364, 677, 683, 684, 686, 700, 700, 711, 716, 835, 836, 852, 853, 1065, 1066, 1066, 1069, 1364, 1372, 1398, 1400, 1449, 1450, 1484, 1609], "ζ = 1/4*": [-12, 22, 38, 58, 70, 70, 73, 80, 83, 85, 89, 101, 105, 106, 112, 129, 142, 177, 178, 199, 203, 203, 215, 221, 226, 227, 241, 249, 263, 264, 272, 301, 315, 328, 336, 346, 685, 686, 687, 688, 704, 705, 709, 713, 835, 835, 851, 852, 1063, 1065, 1065, 1067, 1363, 1371, 1382, 1385, 1461, 1462, 1524, 1598], "ζ = 1/2": [39, 39, 67, 67, 70, 70, 75, 75, 92, 92, 94, 94, 108, 108, 129, 129, 165, 165, 189, 189, 194, 194, 228, 228, 231, 231, 235, 235, 272, 272, 282, 282, 318, 318, 342, 342, 690, 690, 693, 693, 705, 705, 712, 712, 834, 834, 851, 851, 1062, 1062, 1065, 1065, 1368, 1368, 1372, 1372, 1472, 1472, 1569, 1569]}, "(0, 0, ζ)": {"ζ = 0": [-19, 0, 0, 0, 42, 48, 51, 58, 61, 68, 87, 90, 99, 102, 106, 119, 142, 144, 194, 202, 204, 212, 212, 217, 221, 233, 233, 259, 275, 276, 291, 304, 309, 315, 318, 328, 677, 677, 683, 686, 700, 706, 711, 716, 835, 836, 852, 853, 1065, 1066, 1069, 1070, 1372, 1398, 1400, 1434, 1449, 1450, 1484, 1499], "ζ = 1/4*": [-18, -8, 15, 25, 39, 50, 54, 57, 63, 66, 78, 85, 101, 104, 117, 118, 136, 139, 198, 204, 207, 210, 210, 218, 221, 223, 244, 258, 275, 276, 293, 304, 307, 308, 323, 328, 677, 677, 683, 685, 702, 707, 710, 714, 836, 836, 852, 853, 1065, 1066, 1069, 1070, 1374, 1388, 1411, 1431, 1449, 1450, 1486, 1497], "ζ = 1/2": [-14, -14, 27, 27, 49, 49, 54, 54, 63, 63, 77, 77, 106, 106, 123, 123, 130, 130, 205, 205, 207, 207, 215, 215, 219, 219, 253, 253, 275, 275, 299, 299, 305, 305, 327, 327, 677, 677, 684, 684, 706, 706, 710, 710, 836, 836, 852, 852, 1066, 1066, 1070, 1070, 1379, 1379, 1423, 1423, 1449, 1449, 1491, 1491]}}, "density_of_states": {"bin_width_cm-1": 100, "percent_of_modes": [19, 15, 18, 7, 0, 0, 7, 7, 7, 0, 7, 0, 0, 6, 4, 3], "percent_imaginary": 0.2}, "mean_frequency_cm-1": null, "zero_point_energy_meV_per_atom": null, "vibrational_entropy_J_per_K_mol_atoms": null, "isochoric_heat_capacity_J_per_K_mol_atoms": null}, "structure": {"cell": {"a": 5.903, "b": 5.136, "c": 9.011}, "sites": [["Sn", "4c", 0.2492, 0.25, 0.0744], ["C", "4c", 0.3915, 0.25, 0.6705], ["O", "4c", 0.3975, 0.25, 0.5255], ["O", "8d", 0.116, 0.5322, 0.2392]], "relaxed_in": "r²SCAN+rVV10", "starting_structure": "a guess, made by putting other elements into another crystal's structure, and relaxing or resizing it with learned potentials"}, "ground_state": {"method": "r²SCAN+rVV10", "program": "our DFT code", "energy_above_hull_meV_per_atom": 174, "magnetic_order": "none"}, "notes_on_the_results": {"notes": ["There are imaginary modes at 2 of the 8 wavevectors that were calculated. The lowest calculated mode is 19i cm⁻¹ at Γ. It has 68% of its kinetic energy on Sn and 26% on O, and moves the atoms mostly along b. So the crystal would probably distort at 0 K, unless zero-point motion prevents it. Heat can make such a structure stable, which harmonic phonons can't show.", "The sums over the modes don't count as values, since they need every mode to be real. With every imaginary mode, which is 0.2% of all, taken as a real one of the same size, the sums over the zone give a mean frequency of 515 cm⁻¹, a zero-point energy of 95.7 meV per atom, and at 298 K an entropy of 22.1 and a heat capacity of 16.2 J/(K·mol of atoms). The lowest gap in the spectrum runs from 364 to 677 cm⁻¹.", "The remaining notes are on the crystal's structure and ground state.", "Learned potentials relaxed some other structures of this formula and put them higher, and DFT didn't calculate them, so one may still be lower."]}, "run_times": {"this_property": ["Our DFT code, r²SCAN+rVV10 single point (20 atoms, 64 k-points): 23 s on 4 vCPUs (Intel Xeon).", "Our DFT code, r²SCAN+rVV10 single point, 79 runs: from 7 s (20 atoms, 64 k-points) to 49 s (40 atoms, 32 k-points) on 16 vCPUs, summing to 33 min.", "Our DFT code, r²SCAN DFPT permittivity and Born charges with their ground state (20 atoms, 36 k-points, further k-points of its own for the field's response): 17 s on 16 vCPUs (Intel Xeon).", "phonopy, phonon spectrum and thermal properties from given force constants (20 atoms): 4 s on 4 vCPUs (AMD EPYC).", "phonopy, phonon density of states from given force constants (20 atoms): 2 s on 4 vCPUs (AMD EPYC).", "phonopy, phonon dispersion from given force constants (20 atoms): 2 s on 4 vCPUs (AMD EPYC).", "Together these used 9.0 vCPU-hours."]}}